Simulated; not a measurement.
{"series": "Ordered monolayers: R–SH → RS* + ½ H₂; bare Mo(110); 4.77 molecules per nm²", "what_changes": "the tail", "about": "These values are gathered from the members' own records, and the series may have further members that aren't given here. A pair of members is compared in the methods that have both. The methods disagree on it if two put it in opposite orders, each by more than any stated margin, and it's otherwise too close to tell if one is within that margin. Signs are counted likewise. A percentage is null where the mean size is within the margin. Agreement between methods doesn't show that they're right.", "quantities": [{"quantity": "the energy of the equation, per molecule, in eV", "methods_and_checks": ["Plane-wave PAW DFT in VASP 6.6.1, at 0 K with no vibrations. rev-vdW-DF2 relaxed the structures, and r²SCAN+rVV10, optB88-vdW and BEEF-vdW are single points on those. These calculations missed our marks against measured monolayers, as their changes of work function are off by 69 to 87%, mostly too negative, and their energies are unchecked. A second, harder search of 55 random layers found a packing over 0.1 eV lower for 3 of them, by up to 0.3 eV (16%). It moved their changes of work function, which depend strongly on the packing, by about 0.14 eV (12%) on average, and by up to 1.6 eV."], "members": [{"member": "R = ethyl", "rev-vdW-DF2": -2.55, "r²SCAN+rVV10": -2.74, "optB88-vdW": -2.53, "BEEF-vdW": -2.21}, {"member": "R = butyl", "rev-vdW-DF2": -2.7, "r²SCAN+rVV10": -2.88, "optB88-vdW": -2.76, "BEEF-vdW": -2.33}, {"member": "R = phenyl", "rev-vdW-DF2": -2.79, "r²SCAN+rVV10": -2.96, "optB88-vdW": -2.86, "BEEF-vdW": -2.37}, {"member": "R = benzyl", "rev-vdW-DF2": -2.77, "r²SCAN+rVV10": -2.97, "optB88-vdW": -2.87, "BEEF-vdW": -2.2}, {"member": "R = octyl", "rev-vdW-DF2": -3.06, "r²SCAN+rVV10": -3.25, "optB88-vdW": -3.25, "BEEF-vdW": -2.62}, {"member": "R = 11-aminoundecyl", "rev-vdW-DF2": -3.4, "r²SCAN+rVV10": -3.6, "optB88-vdW": -3.74, "BEEF-vdW": -2.89}, {"member": "R = 11-hydroxyundecyl", "rev-vdW-DF2": -3.37, "r²SCAN+rVV10": -3.56, "optB88-vdW": -3.7, "BEEF-vdW": -2.88}, {"member": "R = undec-10-enyl", "rev-vdW-DF2": -3.3, "r²SCAN+rVV10": -3.51, "optB88-vdW": -3.59, "BEEF-vdW": -2.84}, {"member": "R = undecyl", "rev-vdW-DF2": -3.28, "r²SCAN+rVV10": -3.49, "optB88-vdW": -3.57, "BEEF-vdW": -2.82}, {"member": "R = 12,12,12-trifluorododecyl", "rev-vdW-DF2": -3.38, "r²SCAN+rVV10": -3.67, "optB88-vdW": -3.75, "BEEF-vdW": -2.88}, {"member": "R = biphenyl-4-yl", "rev-vdW-DF2": -3.19, "r²SCAN+rVV10": -3.4, "optB88-vdW": -3.4, "BEEF-vdW": -2.62}, {"member": "R = dodecyl", "rev-vdW-DF2": -3.41, "r²SCAN+rVV10": -3.6, "optB88-vdW": -3.75, "BEEF-vdW": -2.91}, {"member": "R = octadecyl", "rev-vdW-DF2": -3.91, "r²SCAN+rVV10": -4.1, "optB88-vdW": -4.47, "BEEF-vdW": -3.3}], "agreement": {"margin": 0.1, "all methods": {"on_each_member's_sign": {"agree": 13, "disagree": 0}, "on_each_pair's_order": {"agree": 57, "disagree": 1, "too_close_to_tell": 20}}, "r²SCAN+rVV10 against rev-vdW-DF2": {"on_each_member's_sign": {"agree": 13, "disagree": 0}, "on_each_pair's_order": {"agree": 61, "disagree": 0, "too_close_to_tell": 17}, "mean_difference": -0.202, "mean_absolute_difference_as_percent_of_the_mean_size": 6.4, "mean_absolute_difference_in_changes_between_members_as_percent_of_their_mean_size": 6.2}, "optB88-vdW against rev-vdW-DF2": {"on_each_member's_sign": {"agree": 13, "disagree": 0}, "on_each_pair's_order": {"agree": 62, "disagree": 0, "too_close_to_tell": 16}, "mean_difference": -0.241, "mean_absolute_difference_as_percent_of_the_mean_size": 7.7, "mean_absolute_difference_in_changes_between_members_as_percent_of_their_mean_size": 43.0}, "BEEF-vdW against rev-vdW-DF2": {"on_each_member's_sign": {"agree": 13, "disagree": 0}, "on_each_pair's_order": {"agree": 57, "disagree": 0, "too_close_to_tell": 21}, "mean_difference": 0.48, "mean_absolute_difference_as_percent_of_the_mean_size": 15.2, "mean_absolute_difference_in_changes_between_members_as_percent_of_their_mean_size": 21.2}}}, {"quantity": "the change of work function, in eV", "methods_and_checks": ["Plane-wave PAW DFT in VASP 6.6.1, at 0 K with no vibrations. rev-vdW-DF2 relaxed the structures, and r²SCAN+rVV10, optB88-vdW and BEEF-vdW are single points on those. These calculations missed our marks against measured monolayers, as their changes of work function are off by 69 to 87%, mostly too negative, and their energies are unchecked. A second, harder search of 55 random layers found a packing over 0.1 eV lower for 3 of them, by up to 0.3 eV (16%). It moved their changes of work function, which depend strongly on the packing, by about 0.14 eV (12%) on average, and by up to 1.6 eV."], "members": [{"member": "R = ethyl", "rev-vdW-DF2": -2.09, "r²SCAN+rVV10": -2.18, "optB88-vdW": -2.04, "BEEF-vdW": -1.89}, {"member": "R = butyl", "rev-vdW-DF2": -2.06, "r²SCAN+rVV10": -2.13, "optB88-vdW": -2.01, "BEEF-vdW": -1.89}, {"member": "R = phenyl", "rev-vdW-DF2": -1.74, "r²SCAN+rVV10": -1.8, "optB88-vdW": -1.7, "BEEF-vdW": -1.58}, {"member": "R = benzyl", "rev-vdW-DF2": -1.65, "r²SCAN+rVV10": -1.71, "optB88-vdW": -1.6, "BEEF-vdW": -1.49}, {"member": "R = octyl", "rev-vdW-DF2": -2.07, "r²SCAN+rVV10": -2.14, "optB88-vdW": -2.02, "BEEF-vdW": -1.9}, {"member": "R = 11-aminoundecyl", "rev-vdW-DF2": -2.18, "r²SCAN+rVV10": -2.27, "optB88-vdW": -2.13, "BEEF-vdW": -2.01}, {"member": "R = 11-hydroxyundecyl", "rev-vdW-DF2": -2.75, "r²SCAN+rVV10": -2.84, "optB88-vdW": -2.7, "BEEF-vdW": -2.55}, {"member": "R = undec-10-enyl", "rev-vdW-DF2": -1.7, "r²SCAN+rVV10": -1.76, "optB88-vdW": -1.65, "BEEF-vdW": -1.53}, {"member": "R = undecyl", "rev-vdW-DF2": -2.14, "r²SCAN+rVV10": -2.21, "optB88-vdW": -2.09, "BEEF-vdW": -1.96}, {"member": "R = 12,12,12-trifluorododecyl", "rev-vdW-DF2": -0.81, "r²SCAN+rVV10": -0.86, "optB88-vdW": -0.75, "BEEF-vdW": -0.62}, {"member": "R = biphenyl-4-yl", "rev-vdW-DF2": -1.65, "r²SCAN+rVV10": -1.71, "optB88-vdW": -1.61, "BEEF-vdW": -1.49}, {"member": "R = dodecyl", "rev-vdW-DF2": -2.04, "r²SCAN+rVV10": -2.12, "optB88-vdW": -1.99, "BEEF-vdW": -1.86}, {"member": "R = octadecyl", "rev-vdW-DF2": -1.94, "r²SCAN+rVV10": -2.02, "optB88-vdW": -1.9, "BEEF-vdW": -1.79}], "agreement": {"margin": 0.3, "all methods": {"on_each_member's_sign": {"agree": 13, "disagree": 0}, "on_each_pair's_order": {"agree": 46, "disagree": 0, "too_close_to_tell": 32}}, "r²SCAN+rVV10 against rev-vdW-DF2": {"on_each_member's_sign": {"agree": 13, "disagree": 0}, "on_each_pair's_order": {"agree": 46, "disagree": 0, "too_close_to_tell": 32}, "mean_difference": -0.0715, "mean_absolute_difference_as_percent_of_the_mean_size": 3.7, "mean_absolute_difference_in_changes_between_members_as_percent_of_their_mean_size": 3.4}, "optB88-vdW against rev-vdW-DF2": {"on_each_member's_sign": {"agree": 13, "disagree": 0}, "on_each_pair's_order": {"agree": 46, "disagree": 0, "too_close_to_tell": 32}, "mean_difference": 0.0485, "mean_absolute_difference_as_percent_of_the_mean_size": 2.5, "mean_absolute_difference_in_changes_between_members_as_percent_of_their_mean_size": 1.2}, "BEEF-vdW against rev-vdW-DF2": {"on_each_member's_sign": {"agree": 13, "disagree": 0}, "on_each_pair's_order": {"agree": 46, "disagree": 0, "too_close_to_tell": 32}, "mean_difference": 0.174, "mean_absolute_difference_as_percent_of_the_mean_size": 9.1, "mean_absolute_difference_in_changes_between_members_as_percent_of_their_mean_size": 3.8}}}]}